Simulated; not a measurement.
{"formula": "Gd7O12", "space_group": "R-3", "property": "orbital make-up of the electronic states", "method": {"name": "r²SCAN, with Löwdin's projections of the states", "program": "our DFT code", "known_error": "In our tests on 61 crystals, our DFT code and VASP agreed within 0.05 eV on a centre and 1 point on a share nine times in ten, but another choice of orbitals often changes a share by 10 to 60% of itself, and typically moves a centre by 0.1 eV, or by 0.3 for an early metal's d and 0.7 for a metal's p."}, "notes": ["Our DFT code projects the states on free atoms' orbitals, made orthogonal by Löwdin's method, and our own script averages over energy, so counts and shares are approximate.", "A shell's centre is the mean energy of the middle 80% of its filled states, over all its element's atoms, and its marks are the means around their 10% and 90% points. Its count includes its share of the bonds, so a formally empty shell has one too.", "What a shell has below the lowest energy that is counted, as in the 2s bands of N, O and F, is left out, so its count can be short.", "r²SCAN puts Gd's filled 4f states about 3 eV too high, and its empty ones too low.", "Energies are from the Fermi level, and states are counted down to −12 eV. A shell may have gaps between its marks, so its centre is a mean and needn't be a level. Weight in a distant band can pull a mark far out, and the centre too.", "Densities of states are of both spins, and are converged to about 5%, except beside narrow peaks and in dips. Those at the Fermi level are averaged over about 0.1 eV, so beside a steep edge they take in its tail.", "The rest of the states lies in shells that aren't named, such as most elements' outer s, or in no orbital, as between the atoms. Most metals' empty p shells aren't projected on, so their neighbours' counts and shares take in part of that weight.", "The d shell of Gd is wide enough to take in part of the neighbours' states, so its weight in the filled states and at the Fermi level can be too high.", "These states are calculated without spin–orbit coupling, which would split Gd 4f.", "The remaining notes are on the crystal's structure and ground state.", "Without a U, r²SCAN can turn an insulating oxide or halide with moments into a metal.", "r²SCAN can choose the wrong magnetic order in a metal."], "values": {"filled_shells": {"Gd 5d": {"electrons_per_atom": 1.2, "centre_eV": -2.53, "lower_mark_eV": -3.4, "upper_mark_eV": -1.2}, "Gd 4f": {"electrons_per_atom": 7.0, "centre_eV": -2.41, "lower_mark_eV": -2.8, "upper_mark_eV": -1.7}, "O 2p": {"electrons_per_atom": 4.8, "centre_eV": -1.95, "lower_mark_eV": -3.2, "upper_mark_eV": -0.7}}, "states_at_the_fermi_level_per_eV_per_atom": 0.5, "mean_states_per_eV_per_atom_in_ranges_from_the_fermi_level": {"−1.5 to 0 eV": 0.99, "−0.3 to 0 eV": 0.4, "0 to 0.3 eV": 0.5, "0 to 1.5 eV": 0.11}, "shares_at_the_fermi_level_percent": {"O 2p": 83, "Gd 4f": 10, "Gd 5d": 3, "the rest": 3}, "states_at_the_fermi_level_per_eV_per_atom_of_its_element": {"Gd 5d": 0.043, "Gd 4f": 0.14, "O 2p": 0.66}}, "structure": {"cell": {"a": 10.128, "c": 9.418}, "sites": [["Gd", "3a", 0, 0, 0], ["Gd", "18f", 0.0475, 0.2581, 0.6507], ["O", "18f", 0.0373, 0.2206, 0.3987], ["O", "18f", 0.0457, 0.2161, 0.8921]], "relaxed_in": "r²SCAN", "starting_structure": "a guess, made by putting other elements into another crystal's structure, and relaxing or resizing it with learned potentials"}, "ground_state": {"method": "r²SCAN", "program": "our DFT code", "energy_above_hull_meV_per_atom": 99, "magnetic_order": "ferromagnetic"}, "notes_on_the_results": {"notes": ["Within 1.5 eV of the Fermi level the density of states, per eV and atom and averaged over about 0.1 eV, is highest (1.54) at −1.35 eV. Within 1.5 eV of the Fermi level it is lowest (0.000) at the upper end of that range."]}, "run_times": {"this_property": ["Our DFT code, r²SCAN single point with density of states (19 atoms, 6×6×6 k-mesh, 10×10×10 k-mesh for the density of states, spin-polarised): 84 s on 16 vCPUs (AMD EPYC)."]}}